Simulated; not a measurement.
{"formula": "Fr2SiS3", "space_group": "C2/m", "property": "band gap", "method": {"name": "HSE06, without phonons or spin–orbit coupling, but for the values that name the coupling", "program": "dft", "known_error": "In our tests on 150 semiconductors to which it gave 1 to 4 eV, HSE06 missed the measured gap by 0.3 eV on average, and was up to about 1 eV too narrow in ionic ones."}, "notes": ["The change that spin–orbit coupling makes to the gap is from HSE06 made self-consistent with it.", "Coordinates of k are in the reciprocal axes of the conventional cell.", "The remaining notes are on the crystal's structure and ground state.", "Nearly all the compounds of Fr from which the hull is built are copies of like elements' compounds, so a missing competing phase is likelier than usual."], "values": {"band_gap_eV": 3.98, "gap_type": "indirect", "valence_top_at": "Γ", "conduction_bottom_at": "zone-boundary point k = (1, 0, −0.5)", "least_direct_gap_eV": 4.01, "least_direct_gap_at": "zone-boundary point k = (1, 0, −0.5)", "band_gap_with_spin_orbit_eV": 3.96, "gap_type_with_spin_orbit": "indirect, but nearly direct", "least_direct_gap_with_spin_orbit_eV": 3.99}, "structure": {"cell": {"a": 13.791, "b": 7.249, "c": 9.989, "beta": 125.09}, "sites": [["Fr", "4i", 0.0765, 0, 0.3555], ["Fr", "4i", 0.2975, 0, 0.1865], ["Si", "4i", 0.3893, 0, 0.827], ["S", "4g", 0, 0.2776, 0], ["S", "4i", 0.222, 0, 0.781], ["S", "4i", 0.3922, 0, 0.6217]], "relaxed_in": "r²SCAN+rVV10", "starting_structure": "a guess, made by putting other elements into another crystal's structure, with its cell estimated from like compounds, by learned potentials and a fit to DFT's volumes"}, "ground_state": {"method": "r²SCAN+rVV10", "program": "dft", "energy_above_hull_meV_per_atom": 0, "band_gap_eV": 3.33, "band_gap_with_spin_orbit_eV": 3.32, "magnetic_order": "none"}, "run_times": {"this_property": ["HSE06 single point with band energies, 2 runs (12 atoms): 16 s (12 k-points, bands at 1 k-point) and 24 s (16 k-points, bands at 4 k-points) on 16 vCPUs (Intel Xeon).", "HSE06+SOC single point with band energies (12 atoms, 12 k-points, bands at 1 k-point): 8.4 min on 32 vCPUs (Intel Xeon).", "Together these used 4.7 vCPU-hours."]}}